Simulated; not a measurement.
{"formula": "CaTe2", "space_group": "Pa-3", "property": "effective masses", "method": {"name": "r²SCAN+rVV10 without spin–orbit coupling or phonons, as the bare bands' conductivity masses, averaged over each edge's carriers at 300 K", "program": "The DFT code and BoltzTraP2 26.3.1", "known_error": "In our tests against HSE06 with spin–orbit coupling, r²SCAN's mean masses were 8% off for the electrons of 12 semiconductors and 13% off for the holes of nine, which were mostly too light."}, "notes": ["The distance to the next band is the least at one k-point, among the states within 0.1 eV of the edge.", "Spin–orbit coupling on its heavy atoms can change the masses markedly.", "Coordinates of k are in the reciprocal axes of the conventional cell.", "The remaining notes are on the crystal's structure and ground state.", "The gap in r²SCAN+rVV10 is typically 20 to 30% too narrow, by our tests.", "With spin–orbit coupling a gap in r²SCAN+rVV10 is usually too narrow, so it needn't be nearer the real one than the gap without."], "structure": {"cell": {"a": 7.522}, "sites": [["Ca", "4a", 0, 0, 0], ["Te", "8c", 0.3937, 0.3937, 0.3937]], "relaxed_in": "r²SCAN+rVV10", "starting_structure": "a guess, made by putting other elements into another crystal's structure, and relaxing or resizing it with learned potentials"}, "values": {"electron_mass_mₑ": 2.1, "electron_density_of_states_mass_mₑ": 7.9, "effective_density_of_conduction_states_at_300_K_per_cm3": 5.6e+20, "conduction_bottom_at": "near k = (0.27, 0.27, 0.27)", "distance_to_the_next_conduction_band_eV": 0.0, "hole_mass_mₑ": 1.3, "hole_density_of_states_mass_mₑ": 6.6, "effective_density_of_valence_states_at_300_K_per_cm3": 4.3e+20, "valence_top_at": "near k = (0.36, 0.03, 0.33)", "distance_to_the_next_valence_band_eV": 0.0}, "ground_state": {"method": "r²SCAN+rVV10", "program": "dft", "energy_above_hull_meV_per_atom": 86, "magnetic_order": "none"}, "notes_on_the_results": {"notes": ["The remaining notes are on the crystal's structure and ground state.", "Another structure of this formula, one built by analogy with a form of BaTe₂, in space group I4/mcm, lies 40 meV per atom below the crystal."]}, "run_times": {"this_property": ["r²SCAN+rVV10 single point with band energies, 2 runs (12 atoms, 3×3×3 k-mesh): 4 s (bands at 1 k-point) and 5 s (bands at 15 k-points) on 4 vCPUs (AMD EPYC).", "r²SCAN+rVV10 single point with band energies, 5 runs (12 atoms, 3×3×3 k-mesh): from 10 s (bands at 86 k-points) to 57 s (bands at 234 k-points) on 16 vCPUs (Intel Xeon), summing to 2.6 min.", "BoltzTraP2, band interpolation and Boltzmann transport (12 atoms, 12 bands, 555 irreducible k-points): 9 s on 4 vCPUs (AMD EPYC).", "Together these used 43 vCPU-minutes."]}}